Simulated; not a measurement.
{"series": "Pairs of C on a site of P with a defect on a site of P in zinc-blende InP, at the charge +2", "what_changes": "the partner", "about": "These values are gathered from the members' own records, and the series may have further members that aren't given here. A pair of members is compared in the methods that have both. The methods disagree on it if two put it in opposite orders, each by more than any stated margin, and it's otherwise too close to tell if one is within that margin. Signs are counted likewise. A percentage is null where the mean size is within the margin. Agreement between methods doesn't show that they're right.", "quantities": [{"quantity": "the relaxation volume with the Fermi level tied to the conduction band's edge, in Å³", "methods_and_checks": ["Plane-wave PAW DFT, from supercells' stresses, with each method on its own lattice. Against measurements, and as a share of their mean size, HSE06 missed the volumes of 12 dopants in Si, Ge, GaAs and diamond by 20% on average, the pressure shifts of 16 levels in Si, Ge, GaAs and InP by 19%, and the traceless dipoles of 6 defects in Si and diamond by 26%, with every clear sign right. Most of those levels' shifts are largely the band's own. No other host was checked, and so no oxide or nitride."], "members": [{"member": "C on a site of P", "HSE06": 24.7, "DD-r²SCAN": 23.4, "r²SCAN": 22.4}, {"member": "a vacancy of P", "HSE06": 31.4, "DD-r²SCAN": 30.6, "r²SCAN": 30.2}], "agreement": {"margin": 0.7, "all methods": {"on_each_member's_sign": {"agree": 2, "disagree": 0}, "on_each_pair's_order": {"agree": 1, "disagree": 0}}, "DD-r²SCAN against HSE06": {"on_each_member's_sign": {"agree": 2, "disagree": 0}, "on_each_pair's_order": {"agree": 1, "disagree": 0}, "mean_difference": -1.05, "mean_absolute_difference_as_percent_of_the_mean_size": 3.7, "mean_absolute_difference_in_changes_between_members_as_percent_of_their_mean_size": 7.5}, "r²SCAN against HSE06": {"on_each_member's_sign": {"agree": 2, "disagree": 0}, "on_each_pair's_order": {"agree": 1, "disagree": 0}, "mean_difference": -1.75, "mean_absolute_difference_as_percent_of_the_mean_size": 6.2, "mean_absolute_difference_in_changes_between_members_as_percent_of_their_mean_size": 16.4}}}]}